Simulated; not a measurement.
{"material": "Pnma Mg₂SiO₄(101) on I4/mmm Ba₂ZnN₂(001)", "family": "junctions of semiconductors and insulators", "design": {"substrate": "Ba2ZnN2", "film": "Mg2SiO4", "fit": 1}, "method": "One abrupt interface between two stoichiometric slabs in vacuum, at 0 K, with the film strained to the substrate. Indices are on the axes of each space group's standard setting. Each crystal was relaxed beforehand in r²SCAN+rVV10 in VASP. The learned potential PET-MAD ranked its faces and endings, and with D3 chose the arrangement, and but for magnetic metals and some other magnets set the film's thinning and inner displacements and each slab's far face, which DFT holds as they are. r²SCAN+rVV10 in our DFT code (PAW, 480 eV, dipole correction) relaxed up to 6 Å on each side of the interface, and the same atoms of each slab alone, for up to three pairs of endings. The values are those of the pair with the highest work of separation less the cost of its two cuts, which is the potential's less what the bare slabs gain in DFT. Band edges are those of the unstrained bulk crystals in HSE06, plus any spin–orbit shift from r²SCAN in VASP, lined up by the atoms' potentials in each slab's middle, and followed to the interface along any field there.", "check_against_measurements": {"summary": "The valence offsets were compared with published measurements on 103 pairs, whatever face was measured, and the conduction offsets on 40, many of them derived from measured gaps. They were 0.91 and 0.93 eV off (root mean square). Half of the valence offsets were within 0.38 eV, but 19 missed by over 1 eV, and the worst by 3.9 eV. Sorted afterwards, those with a face that is said to be made neutral by a partly filled plane, or with a warning of a field, did no better than predicting no change, and those with a gap of over 6 eV were about 1.2 eV off. The work and the dipole are unchecked. About a fifth of the library was added after this comparison: most of its magnets, ordered alloys and semimetals, every crystal of over 24 atoms, and those with Pr, Nd or a noble gas.", "properties": {"valence offset": {"bar": "missed, with a mean error in a change of 0.92 eV, against a bar of 0.35 and 1.76 for predicting no change", "least_change_taken_as_resolved": "0.95 eV"}, "conduction offset": {"bar": "missed, with a mean error in a change of 0.70 eV, against a bar of 0.35 and 1.42 for predicting no change", "least_change_taken_as_resolved": "0.95 eV"}}}, "known_limit": "Our DFT code often warns that a k-mesh, which is shifted off Γ, lacks the crystal's symmetry. For 107 bulk crystals with that warning, the HSE06 gaps were within 0.1 eV of VASP's. Its effect on the slabs is untested.", "warnings": ["Only those faces of Mg₂SiO₄ that have small cells were tried, so it may have one of lower energy.", "Nothing tests how far the two crystals would react in time, or whether this interface could be grown. Other faces, endings or oxygen contents can give very different values."], "caution": "Some of these results are doubtful; see the notes after them.", "substrate": {"formula": "Ba2ZnN2", "space_group": "I4/mmm", "lattice_lengths_A": [4.146, 4.146, 12.914], "face": "(001)", "cells_in_the_ending": 1, "outer_planes_before_relaxing": "BaN, Zn at 2.0 Å", "on_the_relaxed_bare_face": "each element's outermost atom lies at a depth of 0.0 Å for Ba, 0.3 Å for N and 2.1 Å for Zn", "hse06_gap_eV": 1.18, "r2scan_rvv10_gap_without_spin_orbit_coupling_eV": 0.67, "spin_orbit_coupling_included": true, "bare_ionisation_energy_eV": 1.68, "bare_electron_affinity_eV": 0.5}, "film": {"formula": "Mg2SiO4", "space_group": "Pnma", "lattice_lengths_A": [10.116, 5.941, 4.739], "face": "(101)", "cells_in_the_ending": 1, "outer_planes_before_relaxing": "Mg₂, O₃ at 0.5 Å, Mg₂O at 1.1 Å, SiO₂ at 1.4 Å (the cut goes through a plane of Mg₄, and leaves it partly filled, with Mg₂)", "on_the_relaxed_bare_face": "each element's outermost atom lies at a depth of 0.0 Å for Mg, 0.0 Å for O and 0.8 Å for Si", "note": "The lattice lengths are the unstrained crystal's, and the bare levels the strained film's.", "hse06_gap_eV": 6.78, "r2scan_rvv10_gap_without_spin_orbit_coupling_eV": 5.67, "spin_orbit_coupling_included": false, "bare_ionisation_energy_eV": 6.64, "bare_electron_affinity_eV": -0.14}, "fit": "1 cell of Mg₂SiO₄(101) on 4 of Ba₂ZnN₂(001), with [010] along [1-10], in 68.7 Å² and 220 atoms; the film is strained by +5.0% and −1.3% in the plane and −0.8% along its normal", "values": {"valence_offset_eV": -3.25, "conduction_offset_eV": 2.34, "work_of_separation_J_per_m2": 1.77, "shortest_distance_across_A": 1.96, "interface_dipole_eV": 1.71, "alignment": "straddling (type I), with the lower conduction edge in Ba₂ZnN₂ and the higher valence edge in Ba₂ZnN₂"}, "standard_errors": {}, "definitions": {"valence_offset_eV": "The film's valence edge less the substrate's.", "conduction_offset_eV": "The film's conduction edge less the substrate's.", "work_of_separation_J_per_m2": "The energy to part the interface into two relaxed slabs, with the film still strained.", "shortest_distance_across_A": "The shortest distance between an atom of the substrate and one of the film.", "interface_dipole_eV": "How far joining raises the film's levels against the substrate's, from where a common vacuum level puts them."}, "search": ["the learned potential PET-MAD, with D3's dispersion, relaxed 32 placings, and has a work of separation of 1.71 J/m² for this one", "Ba₂ZnN₂ ends, before relaxing and in one cell of its face, in BaN, Zn at 2.0 Å", "Mg₂SiO₄ ends, before relaxing and in one cell of its face, in Mg₂, O₃ at 0.5 Å, Mg₂O at 1.1 Å, SiO₂ at 1.4 Å (the cut goes through a plane of Mg₄, and leaves it partly filled, with Mg₂)"], "other_endings": [], "bonding": "shortest distance across 1.96 Å (Mg–N, the film's atom first); contacts within 1.17 times their covalent radii and 0.7 Å of both atoms' shortest: Mg–N 4.4 per nm² at 1.96–2.20 Å, O–Ba 13.1 per nm² at 2.57–3.26 Å", "structure": {"cell_A": [[4.146, 4.146, 0.0], [-8.292, 8.292, 0.0], [0.0, 0.0, 60.48]], "symbols": "Ba N Zn N Ba Ba N Zn N Ba Ba N Zn N Ba Ba N Zn N Ba Ba N Zn N Ba Ba N Zn N Ba Ba N Zn N Ba Ba N Zn N Ba Ba N Zn N Ba Ba N Zn N Ba Ba N Zn N Ba Ba N Zn N Ba Ba N Zn N Ba Ba N Zn N Ba Ba N Zn N Ba Ba N Zn N Ba Mg Mg O O O O Mg Mg O O Si O O Si Si O O Si O O Mg Mg O O O O Mg Mg Mg Mg O O O O Mg Mg O O Si O O Si Si O O Si O O Mg Mg O O O O Mg Mg Mg Mg O O O O Mg Mg O O Si O O Si Si O O Si O O Mg Mg O O O O Mg Mg Mg Mg O O O O Mg Mg O O Si O O Si Si O O Si O O Mg Mg O O O O Mg Mg Mg Mg O O O O Mg Mg O O Si O O Si Si O O Si O O Mg Mg O O O O Mg Mg", "substrate_atoms": 80, "positions_from_the_learned_potential_A": [[-4.14, 4.14, 7.38], [-2.06, 6.22, 7.77], [-2.07, 6.22, 9.57], [-2.08, 6.22, 11.39], [-0.0, 8.29, 11.53], [-2.07, 6.22, 13.96], [-0.0, 8.29, 14.14], [-4.15, 4.15, 15.97], [-4.15, 4.15, 17.79], [-2.07, 6.22, 17.97], [-4.15, 4.15, 20.42], [-2.07, 6.22, 20.6], [-2.07, 6.22, 22.43], [-2.07, 6.22, 24.25], [-0.0, 8.29, 24.43], [-2.1, 6.24, 26.9], [-0.07, 8.27, 26.98], [-4.11, 4.14, 28.78], [-3.93, 4.29, 30.55], [-2.02, 6.32, 31.0], [-4.14, 8.29, 7.38], [-6.21, 6.22, 7.77], [-6.22, 6.22, 9.57], [-6.22, 6.22, 11.39], [-4.15, 8.29, 11.53], [-6.22, 6.22, 13.96], [-4.15, 8.29, 14.14], [-4.15, 8.29, 15.97], [-4.15, 8.29, 17.79], [-2.07, 10.36, 17.97], [-4.15, 8.29, 20.42], [-2.07, 10.36, 20.6], [-2.07, 10.36, 22.43], [-2.07, 10.36, 24.25], [-4.15, 8.29, 24.43], [-6.19, 6.24, 26.89], [-4.15, 8.23, 27.49], [-3.98, 8.72, 29.25], [-3.9, 9.05, 31.06], [-5.85, 6.57, 30.7], [-8.28, 8.29, 7.38], [-6.21, 10.36, 7.77], [-6.22, 10.36, 9.57], [2.07, 2.08, 11.39], [4.14, 4.14, 11.53], [2.07, 2.07, 13.96], [4.15, 4.15, 14.14], [0.0, 0.0, 15.97], [0.0, 0.0, 17.79], [2.07, 2.07, 17.97], [0.0, 0.0, 20.42], [2.07, 2.07, 20.6], [2.07, 2.07, 22.43], [2.07, 2.07, 24.25], [4.15, 4.15, 24.43], [-6.22, 10.36, 26.9], [-4.2, 12.34, 27.01], [-8.25, 8.27, 28.81], [-7.99, 8.48, 30.58], [1.82, 2.26, 31.18], [0.01, 4.14, 7.38], [-2.06, 2.07, 7.77], [-2.07, 2.07, 9.57], [-2.08, 2.08, 11.39], [-0.0, 4.14, 11.53], [-2.07, 2.07, 13.96], [-0.0, 4.15, 14.14], [0.0, 4.15, 15.97], [0.0, 4.15, 17.79], [2.07, 6.22, 17.97], [0.0, 4.15, 20.42], [2.07, 6.22, 20.6], [-2.07, 2.07, 22.43], [-2.07, 2.07, 24.25], [-0.0, 4.15, 24.43], [-2.05, 2.07, 26.81], [-0.07, 3.95, 26.92], [0.08, 4.36, 28.67], [0.17, 4.91, 30.34], [-1.9, 2.34, 30.61], [-0.95, 4.95, 53.1], [-5.52, 7.82, 53.05], [-1.93, 9.79, 52.94], [-3.61, 7.46, 53.05], [0.89, 4.86, 52.98], [-1.46, 3.13, 52.51], [-4.24, 5.69, 52.07], [-0.13, 1.64, 52.02], [-7.07, 8.41, 52.03], [-4.58, 9.63, 52.17], [-3.13, 8.87, 52.27], [0.13, 7.84, 51.6], [-2.18, 5.42, 51.67], [1.25, 4.46, 51.49], [-2.42, 3.78, 51.35], [2.79, 4.69, 51.04], [1.03, 2.87, 51.09], [-6.5, 7.9, 50.61], [-5.22, 6.81, 50.69], [-2.67, 8.4, 50.72], [-1.16, 6.8, 50.45], [-5.24, 10.77, 50.57], [0.38, 5.23, 50.29], [-1.92, 3.36, 49.86], [-3.44, 11.25, 49.7], [-5.82, 9.04, 49.64], [0.09, 3.48, 49.24], [-4.09, 7.72, 49.28], [-2.0, 9.71, 49.27], [2.13, 5.53, 49.21], [-0.62, 8.08, 48.76], [-2.44, 6.25, 48.79], [2.04, 3.58, 48.63], [-0.23, 1.7, 48.27], [-2.86, 4.34, 48.11], [-7.03, 8.51, 48.06], [-5.4, 6.88, 47.87], [-2.97, 8.59, 47.82], [-1.79, 7.42, 47.83], [1.56, 6.38, 47.36], [-0.75, 4.05, 47.36], [2.58, 3.05, 47.21], [-0.99, 2.47, 47.01], [-4.12, 11.58, 46.87], [-5.95, 9.76, 46.87], [-4.91, 6.39, 46.4], [-3.74, 5.22, 46.41], [-1.3, 6.94, 46.36], [0.32, 5.3, 46.17], [-3.83, 9.46, 46.14], [1.82, 3.81, 45.94], [-0.48, 1.97, 45.57], [-1.93, 9.88, 45.45], [-4.24, 7.55, 45.45], [1.54, 2.02, 44.98], [-2.61, 6.16, 44.98], [-0.53, 8.23, 44.98], [3.61, 4.09, 44.98], [0.86, 6.59, 44.52], [-0.98, 4.77, 44.52], [-4.73, 10.36, 44.4], [-7.03, 8.51, 44.03], [-1.38, 2.87, 43.83], [-5.54, 7.02, 43.8], [-3.91, 5.39, 43.61], [-1.48, 7.1, 43.56], [-0.3, 5.93, 43.57], [3.05, 4.89, 43.1], [0.74, 2.56, 43.11], [-4.22, 9.85, 42.95], [0.5, 0.98, 42.76], [-2.63, 10.09, 42.61], [-4.46, 8.27, 42.61], [-3.42, 4.9, 42.14], [-2.24, 3.73, 42.15], [0.19, 5.44, 42.1], [1.82, 3.81, 41.91], [-2.34, 7.97, 41.88], [-4.98, 10.61, 41.68], [-7.28, 8.76, 41.31], [-0.44, 8.38, 41.19], [-2.74, 6.06, 41.19], [-5.26, 8.81, 40.72], [-1.12, 4.67, 40.73], [0.96, 6.74, 40.73], [-3.19, 10.89, 40.72], [2.36, 5.1, 40.26], [0.52, 3.28, 40.26], [-3.24, 8.86, 40.14], [-5.54, 7.02, 39.77], [0.11, 1.37, 39.57], [-4.05, 5.53, 39.54], [-2.42, 3.89, 39.35], [0.01, 5.61, 39.3], [1.19, 4.43, 39.31], [-3.74, 11.69, 38.84], [-6.06, 9.36, 38.85], [-2.73, 8.36, 38.7], [-6.3, 7.78, 38.5], [-1.14, 8.59, 38.35], [-2.97, 6.77, 38.35], [-1.93, 3.41, 37.88], [-0.75, 2.24, 37.89], [1.69, 3.93, 37.86], [-4.98, 10.61, 37.65], [-0.85, 6.49, 37.61], [-3.48, 9.13, 37.43], [-5.79, 7.26, 37.05], [1.05, 6.9, 36.94], [-1.28, 4.59, 36.95], [-3.77, 7.35, 36.46], [0.39, 3.14, 36.49], [2.44, 5.24, 36.48], [-1.72, 9.42, 36.44], [-4.45, 11.92, 36.0], [-6.23, 10.07, 36.02], [-1.75, 7.42, 35.85], [-4.12, 5.6, 35.44], [-6.73, 8.24, 35.3], [-2.51, 4.08, 35.28], [-1.0, 2.45, 35.16], [1.49, 4.06, 35.09], [2.71, 2.92, 35.04], [-2.32, 10.38, 34.44], [-4.59, 8.02, 34.62], [-1.24, 6.94, 34.38], [-4.86, 6.46, 34.22], [0.39, 7.15, 34.02], [-1.43, 5.35, 34.09], [-0.52, 2.0, 33.68], [0.73, 0.93, 33.7], [-5.03, 10.77, 33.57], [-3.6, 9.09, 33.2], [0.56, 4.92, 33.55], [-1.89, 7.86, 33.2], [-4.32, 6.12, 32.77], [2.46, 5.28, 32.88], [-0.1, 3.24, 32.75], [-4.33, 12.22, 32.44], [-4.22, 4.24, 32.48]], "relaxed_positions_A": [[-4.14, 4.14, 7.38], [-2.06, 6.22, 7.77], [-2.07, 6.22, 9.57], [-2.08, 6.22, 11.39], [-0.0, 8.29, 11.53], [-2.07, 6.22, 13.96], [0.0, 8.29, 14.14], [-4.15, 4.15, 15.97], [-4.15, 4.15, 17.79], [-2.07, 6.22, 17.97], [-4.15, 4.15, 20.42], [-2.07, 6.22, 20.6], [-2.07, 6.22, 22.43], [-2.07, 6.22, 24.25], [0.0, 8.29, 24.43], [-2.08, 6.24, 26.92], [-0.06, 8.28, 27.01], [-4.11, 4.14, 28.81], [-3.93, 4.29, 30.59], [-2.03, 6.3, 31.03], [-4.14, 8.29, 7.38], [-6.21, 6.22, 7.77], [-6.22, 6.22, 9.57], [-6.22, 6.22, 11.39], [-4.15, 8.29, 11.53], [-6.22, 6.22, 13.96], [-4.15, 8.29, 14.14], [-4.15, 8.29, 15.97], [-4.15, 8.29, 17.79], [-2.07, 10.36, 17.97], [-4.15, 8.29, 20.42], [-2.07, 10.36, 20.6], [-2.07, 10.36, 22.43], [-2.07, 10.36, 24.25], [-4.15, 8.29, 24.43], [-6.19, 6.25, 26.89], [-4.15, 8.28, 27.47], [-4.01, 8.69, 29.25], [-3.95, 8.99, 31.08], [-5.89, 6.53, 30.76], [-8.28, 8.29, 7.38], [-6.21, 10.36, 7.77], [-6.22, 10.36, 9.57], [2.07, 2.08, 11.39], [4.14, 4.14, 11.53], [2.07, 2.07, 13.96], [4.15, 4.15, 14.14], [0.0, 0.0, 15.97], [0.0, 0.0, 17.79], [2.07, 2.07, 17.97], [0.0, 0.0, 20.42], [2.07, 2.07, 20.6], [2.07, 2.07, 22.43], [2.07, 2.07, 24.25], [4.15, 4.15, 24.43], [-6.22, 10.38, 26.93], [-4.17, 12.36, 27.04], [-8.23, 8.28, 28.84], [-7.99, 8.48, 30.61], [1.84, 2.26, 31.19], [0.01, 4.14, 7.38], [-2.06, 2.07, 7.77], [-2.07, 2.07, 9.57], [-2.08, 2.08, 11.39], [-0.0, 4.14, 11.53], [-2.07, 2.07, 13.96], [0.0, 4.15, 14.14], [0.0, 4.15, 15.97], [0.0, 4.15, 17.79], [2.07, 6.22, 17.97], [0.0, 4.15, 20.42], [2.07, 6.22, 20.6], [-2.07, 2.07, 22.43], [-2.07, 2.07, 24.25], [0.0, 4.15, 24.43], [-2.05, 2.08, 26.82], [-0.06, 4.0, 26.9], [0.07, 4.35, 28.67], [0.19, 4.83, 30.37], [-1.88, 2.34, 30.65], [-0.95, 4.94, 53.14], [-5.53, 7.81, 53.09], [-1.94, 9.78, 52.98], [-3.61, 7.45, 53.09], [0.89, 4.85, 53.03], [-1.46, 3.12, 52.55], [-4.24, 5.68, 52.11], [-0.14, 1.63, 52.06], [-7.08, 8.4, 52.07], [-4.58, 9.62, 52.21], [-3.14, 8.86, 52.31], [0.12, 7.83, 51.65], [-2.18, 5.41, 51.71], [1.24, 4.45, 51.53], [-2.43, 3.77, 51.39], [2.79, 4.68, 51.08], [1.02, 2.86, 51.14], [-6.5, 7.89, 50.65], [-5.23, 6.8, 50.73], [-2.68, 8.39, 50.76], [-1.16, 6.79, 50.49], [-5.25, 10.76, 50.61], [0.37, 5.22, 50.33], [-1.92, 3.35, 49.9], [-3.45, 11.24, 49.74], [-5.83, 9.03, 49.68], [0.08, 3.47, 49.28], [-4.1, 7.71, 49.33], [-2.01, 9.7, 49.32], [2.12, 5.52, 49.25], [-0.63, 8.07, 48.8], [-2.44, 6.24, 48.83], [2.03, 3.57, 48.67], [-0.23, 1.69, 48.31], [-2.87, 4.34, 48.15], [-7.04, 8.5, 48.1], [-5.41, 6.87, 47.91], [-2.98, 8.58, 47.86], [-1.8, 7.41, 47.87], [1.56, 6.37, 47.4], [-0.76, 4.04, 47.41], [2.57, 3.04, 47.26], [-1.0, 2.46, 47.06], [-4.13, 11.57, 46.91], [-5.96, 9.75, 46.91], [-4.92, 6.38, 46.44], [-3.74, 5.21, 46.45], [-1.31, 6.93, 46.41], [0.32, 5.29, 46.21], [-3.84, 9.45, 46.18], [1.81, 3.8, 45.98], [-0.49, 1.96, 45.61], [-1.94, 9.87, 45.5], [-4.24, 7.54, 45.49], [1.53, 2.01, 45.03], [-2.61, 6.15, 45.03], [-0.54, 8.22, 45.03], [3.6, 4.08, 45.03], [0.86, 6.58, 44.56], [-0.98, 4.76, 44.56], [-4.74, 10.35, 44.45], [-7.04, 8.5, 44.07], [-1.39, 2.86, 43.87], [-5.55, 7.01, 43.84], [-3.92, 5.38, 43.65], [-1.49, 7.09, 43.6], [-0.31, 5.92, 43.61], [3.05, 4.88, 43.14], [0.74, 2.55, 43.15], [-4.23, 9.84, 43.0], [0.49, 0.97, 42.8], [-2.64, 10.08, 42.65], [-4.47, 8.26, 42.65], [-3.43, 4.89, 42.19], [-2.25, 3.72, 42.2], [0.18, 5.43, 42.15], [1.81, 3.8, 41.95], [-2.35, 7.96, 41.92], [-4.99, 10.6, 41.72], [-7.28, 8.76, 41.35], [-0.45, 8.37, 41.24], [-2.75, 6.05, 41.23], [-5.27, 8.8, 40.77], [-1.12, 4.66, 40.77], [0.95, 6.73, 40.77], [-3.19, 10.88, 40.77], [2.35, 5.09, 40.3], [0.51, 3.27, 40.3], [-3.25, 8.85, 40.19], [-5.55, 7.01, 39.81], [0.1, 1.36, 39.61], [-4.05, 5.52, 39.58], [-2.43, 3.88, 39.39], [0.01, 5.6, 39.34], [1.19, 4.42, 39.35], [-3.75, 11.68, 38.89], [-6.06, 9.35, 38.89], [-2.73, 8.35, 38.74], [-6.31, 7.77, 38.54], [-1.14, 8.58, 38.39], [-2.98, 6.76, 38.39], [-1.94, 3.4, 37.93], [-0.76, 2.23, 37.94], [1.68, 3.93, 37.9], [-4.98, 10.6, 37.69], [-0.86, 6.48, 37.65], [-3.49, 9.12, 37.47], [-5.8, 7.25, 37.09], [1.04, 6.89, 36.98], [-1.28, 4.58, 36.99], [-3.78, 7.34, 36.5], [0.39, 3.13, 36.53], [2.44, 5.23, 36.51], [-1.72, 9.4, 36.47], [-4.46, 11.92, 36.03], [-6.24, 10.06, 36.06], [-1.76, 7.4, 35.87], [-4.13, 5.59, 35.47], [-6.73, 8.24, 35.34], [-2.52, 4.07, 35.32], [-0.99, 2.44, 35.19], [1.48, 4.06, 35.12], [2.7, 2.91, 35.07], [-2.33, 10.38, 34.44], [-4.6, 8.01, 34.66], [-1.26, 6.92, 34.4], [-4.86, 6.45, 34.26], [0.37, 7.12, 34.05], [-1.46, 5.33, 34.1], [-0.51, 1.99, 33.71], [0.74, 0.92, 33.73], [-5.04, 10.76, 33.61], [-3.62, 9.06, 33.25], [0.56, 4.9, 33.58], [-1.9, 7.86, 33.22], [-4.3, 6.11, 32.81], [2.45, 5.27, 32.91], [-0.11, 3.22, 32.77], [-4.34, 12.21, 32.49], [-4.22, 4.23, 32.53]], "largest_force_eV_per_A": 0.058}, "notes_on_the_results": {"warnings": ["The slab of Ba₂ZnN₂ carries a field, by which its levels are put 0.15 eV lower at the interface than in its middle. The values are less sure for that.", "Alone, the slab of Ba₂ZnN₂ has states deep in its gap, as a face that isn't fully reconstructed does. Its bare levels, the dipole and the work may therefore be far from a real surface's, and so may the line-up where the crystals hardly bond.", "Mg₂SiO₄'s bare levels, and so the dipole, are those of its partly filled plane, and may be far from a real surface's. So may the line-up, where the crystals hardly bond.", "Alone, the slab of Mg₂SiO₄ has rearranged, moving an atom of Mg by 1.4 Å. Its bare levels are that slab's, and the work is measured against it."]}, "run_times": ["structure search with the learned potential PET-MAD and D3 (220 atoms): 705 s on 16 vCPUs (AMD EPYC).", "r²SCAN+rVV10 potentials and edges of a bulk crystal in our DFT code, 2 runs (5 to 28 atoms): 5 to 7 s each on 16 vCPUs (AMD EPYC, Intel Xeon).", "HSE06 band edges of a bulk crystal in our DFT code, 2 runs (5 to 28 atoms): 9 to 14 s each on 16 vCPUs (Intel Xeon).", "r²SCAN+rVV10 relaxation of a slab in our DFT code, 2 runs (80 to 220 atoms): 760 to 8,926 s each on 16 vCPUs (AMD EPYC).", "r²SCAN+rVV10 single point of a slab in our DFT code, 2 runs (80 to 220 atoms): 179 to 1,412 s each on 16 vCPUs (AMD EPYC).", "r²SCAN+rVV10 relaxation of a slab in our DFT code (140 atoms): 134 s on 16 vCPUs (Intel Xeon).", "r²SCAN+rVV10 single point of a slab in our DFT code (140 atoms): 58 s on 16 vCPUs (AMD EPYC)."]}